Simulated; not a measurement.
{"formula": "Y6NiPd", "space_group": "Pmc2_1", "property": "plasma frequency and Fermi velocity", "method": {"name": "r²SCAN", "program": "The DFT code and BoltzTraP2 26.3.1", "known_error": "In our tests on 28 metals, its plasma frequencies missed the measured ones by 13% in the median and were mostly too high, most of all in the magnets Fe and FeSn, at 1.7 and 2.6 times the measured."}, "notes": ["BoltzTraP2 interpolated the bands from 234 irreducible k-points. The sums over the Fermi surface are at 300 K, without spin–orbit coupling. The plasma frequency is Drude's, unscreened. All electrons are taken to have one mean free path λ, which isn't calculated. Correlations that make electrons heavier are left out.", "These are the figures of the magnetic order that is given, and can change much with that order."], "caution": "The crystal's structure or ground state is in some doubt; see the notes after the results.", "values": {"plasma_frequency_eV": 1.29, "rms_fermi_velocity_1e5_m_per_s": 1.48, "resistivity_times_mean_free_path_1e-16_ohm_m2": 47.9, "lowest_plasma_frequency_eV": 1.21, "highest_plasma_frequency_eV": 1.41, "resistivity_times_mean_free_path_along_best_axis_1e-16_ohm_m2": 40.5, "resistivity_times_mean_free_path_along_worst_axis_1e-16_ohm_m2": 55.6, "spin_polarisation_of_current_percent": -7}, "structure": {"cell": {"a": 9.878, "b": 6.385, "c": 6.971}, "sites": [["Y", "2a", 0, 0.1044, 0], ["Y", "2b", 0.5, 0.3886, 0.0671], ["Y", "4c", 0.1781, 0.4316, 0.3653], ["Y", "4c", 0.3091, 0.0735, 0.7097], ["Ni", "2a", 0, 0.3041, 0.6539], ["Pd", "2b", 0.5, 0.1865, 0.422]], "relaxed_in": "r²SCAN", "starting_structure": "a guess, made by putting other elements into another crystal's structure, and relaxing or resizing it with learned potentials"}, "ground_state": {"method": "r²SCAN", "program": "dft", "energy_above_hull_meV_per_atom": 0, "magnetic_order": "ferromagnetic"}, "notes_on_the_results": {"notes": ["The plasma frequency is 1.41 eV along c, 1.24 along b and 1.21 along a, with a root mean square of 1.29.", "The resistivity times λ is 40.5 × 10⁻¹⁶ Ω m² along c, 50.1 along b and 55.6 along a, with a harmonic mean of 47.9.", "The mean plasma frequency is 0.88 eV for the majority spin and 0.94 eV for the minority spin, which add in squares. In these sums the two spins have 0.45 and 0.35 states per eV and atom, with root-mean-square velocities of 1.34 and 1.64 × 10⁵ m/s. With one relaxation time, the current's spin polarisation is 7%, in favour of the minority spin.", "The remaining notes are on the crystal's structure and ground state.", "DFT often gives a metal weak moments that the real one lacks, so this one's may not be real."]}, "run_times": {"this_property": ["r²SCAN single point with band energies, 5 runs (16 atoms, 192 k-points, spin-polarised): from 96 s (bands at 42 k-points) to 3.4 min (bands at 320 k-points) on 16 vCPUs (AMD EPYC), summing to 12 min.", "BoltzTraP2, band interpolation and Boltzmann transport, 3 runs (16 atoms): from 4 s (22 bands, 42 irreducible k-points) to 6 s (22 bands, 96 irreducible k-points) on 4 vCPUs (Intel Xeon), summing to 14 s.", "Together these used 3.2 vCPU-hours."]}}